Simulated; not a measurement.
{"property": "how strain changes a point defect's energies", "host": "SiGe ordered as zinc blende", "formula": "SiGe", "defect": "P on a site of Si paired with an interstitial H", "symbol": "P_Si–H_i", "method": "Plane-wave PAW DFT, in a supercell of 256 sites with one k-point away from Γ, Gaussian smearing of 0.01 eV and no symmetry, at 0 K and without vibrations, dispersion or spin–orbit coupling. Each charge starts from its own lowest site, structure and spin, which a search of many sites, rebonded shapes and random moves had found in r²SCAN and HSE06, without strain and with an older build. HSE06 relaxed the atoms to 0.005 eV/Å without strain, and to 0.01 at each strain of the series. DD-r²SCAN and r²SCAN each moved the atoms again, without strain. Each method has its own lattice and elastic constants, and its cutoff's middle is 510 eV in HSE06, 570 eV in DD-r²SCAN and 570 eV in r²SCAN. DD-r²SCAN is a dielectric-dependent global hybrid on r²SCAN, whose 7.7% of exact exchange is the inverse of r²SCAN's optical permittivity. G₀W₀ gives only the slope of the host's gap, on r²SCAN's orbitals and lattice and among 6×6×6 k-points. Each relaxed cell was searched for lower electronic states. A strained one starts from the unstrained structure and magnetic order, so another form may come lower under strain. Dipoles come from the stress less the perfect supercell's, averaged over the defect's own symmetry.", "known_error": "Against measurements, and as a share of their mean size, HSE06 missed the volumes of 12 dopants in Si, Ge, GaAs and diamond by 20% on average, the pressure shifts of 16 levels in Si, Ge, GaAs and InP by 19%, and the traceless dipoles of 6 defects in Si and diamond by 26%, with every clear sign right. Most of those levels' shifts are largely the band's own. No other host was checked, and so no oxide or nitride.", "definitions": "Strain and stress are positive in tension. The conventional cell's a lies along x and its b in the plane of x and y, and tensors are listed as xx, yy, zz, yz, xz and xy. The elastic dipole is minus the formation energy's slope in the strain, with the atoms' chemical potentials fixed. The relaxation volume is that energy's slope in the pressure, where 1 Å³ is 6.24 meV/GPa. It's the crystal's change of volume at a fixed number of sites. An atom's listed neighbours are only its nearest, and may leave out bonds that are over about a tenth longer. Under biaxial strain the crystal is a film on the named plane with a free face, and under uniaxial stress a bar along the named direction with free sides, both by linear elasticity. Slopes are for the printed orientation under each equivalent plane or direction. The series takes at each sign the one that lowers the energy most, as if the defect could turn.", "notes": ["By the search it can also take the charge +2, at which it wasn't strained."], "host_crystal": {"space_group": "F-43m", "a_b_c_Å": {"HSE06": [5.551, 5.551, 5.551], "DD-r²SCAN": [5.538, 5.538, 5.538], "r²SCAN": [5.547, 5.547, 5.547]}, "volume_per_atom_Å3": {"HSE06": 21.38, "DD-r²SCAN": 21.24, "r²SCAN": 21.33}, "bulk_modulus_GPa": {"HSE06": 85, "DD-r²SCAN": 87, "r²SCAN": 84}, "elastic_constants_in_HSE06_GPa": {"C11": 150, "C12": 53, "C44": 76}, "band_gap_eV": {"HSE06": 1.1, "DD-r²SCAN": 1.08, "r²SCAN": 0.77}, "gap_under_pressure_meV_per_GPa": {"HSE06": -17.4, "DD-r²SCAN": -16.5, "r²SCAN": -17.6, "G₀W₀": -11.4}}, "states": [{"charge": 0, "net_spin_μB": 0, "structure_in_HSE06": {"point_group_within_0.04_Å": "3m", "in_words": "One P has 1 H at 1.50 Å, 3 Ge at 2.38 Å and 1 Ge at 2.73 Å, and lies 0.55 Å from a site of Si, which in the perfect crystal has 4 neighbours at a mean 2.40 Å. One H lies between the sites, with 1 P at 1.50 Å.", "nearest_atoms_Å": ["P 0.43 0.43 0.43", "H -0.43 -0.43 -0.43", "Ge 2.19 -0.70 -0.70", "Ge -0.70 2.19 -0.70", "Ge -0.70 -0.70 2.19", "Ge 2.01 2.01 2.01"]}, "Bader_charges_and_volumes_in_HSE06": "P -0.12 e and 20.0 Å³; H -0.47 e and 6.0 Å³; the perfect host's Ge -0.29 e and 23.2 Å³; the perfect host's Si +0.29 e and 19.5 Å³", "elastic_dipole_eV": {"HSE06": [0.7, 0.7, 0.7, 0.9, 0.9, 0.9], "DD-r²SCAN": [1.0, 1.0, 1.0, 0.8, 0.8, 0.8], "r²SCAN": [1.0, 1.0, 1.0, 0.8, 0.8, 0.8]}, "relaxation_volume_Å3": {"HSE06": 1.4, "DD-r²SCAN": 1.8, "r²SCAN": 1.9}, "slopes_of_the_formation_energy": {"meV_per_%_of_biaxial_strain": {"(0 0 1), (0 1 0), (1 0 0)": {"HSE06": -10, "DD-r²SCAN": -13, "r²SCAN": -13}}, "meV_per_%_of_strain_under_uniaxial_stress": {"[1 1 0], [0 1 1], [1 0 1]": {"HSE06": -14, "DD-r²SCAN": -15, "r²SCAN": -15}, "[1 -1 0], [1 0 -1], [0 1 -1]": {"HSE06": 5, "DD-r²SCAN": 3, "r²SCAN": 2}}}}], "agreement_of_the_methods": "Each of the defect's volumes and slopes has 3 methods. Of the 3 that aren't close to zero, they agree on every sign, and their range is a median 28% of the largest size.", "series_in_HSE06": {"hydrostatic_pressure": {"volume_change_%": [-1.5, 0.0, 1.5], "pressure_GPa": [1.32, 0.0, -1.23], "band_gap_eV": [1.074, 1.096, 1.118], "charge_0": {"change_in_formation_energy_meV": [10, 0, -13], "mean_distance_from_P_to_its_1_nearest_H_Å": [1.501, 1.496, 1.489], "mean_distance_from_H_to_its_1_nearest_P_Å": [1.501, 1.496, 1.489]}}, "biaxial_strain_on_(0 0 1)_unless_another_is_named": {"strain_%": [-2.0, -1.0, 0.0, 1.0, 2.0], "stress_GPa": [-3.53, -1.71, 0.0, 1.6, 3.09], "volume_change_per_unit_strain": 1.29, "band_gap_eV": [0.855, 0.978, 1.096, 0.923, 0.756], "charge_0": {"change_in_formation_energy_meV": [7, 6, 0, -13, -32], "mean_distance_from_P_to_its_1_nearest_H_Å": [1.505, 1.5, 1.496, 1.491, 1.486], "mean_distance_from_H_to_its_1_nearest_P_Å": [1.505, 1.5, 1.496, 1.491, 1.486]}}, "uniaxial_stress_along_[1 1 0]_unless_another_is_named": {"strain_%": [-1.0, 0.0, 1.0], "stress_GPa": [-1.62, 0.0, 1.55], "volume_change_per_unit_strain": 0.62, "band_gap_eV": [0.99, 1.096, 1.006], "charge_0": {"direction": ["[1 -1 0]", null, "[1 1 0]"], "change_in_formation_energy_meV": [-7, 0, -17], "mean_distance_from_P_to_its_1_nearest_H_Å": [1.495, 1.496, 1.491], "mean_distance_from_H_to_its_1_nearest_P_Å": [1.495, 1.496, 1.491]}}}, "run_times": ["HSE06 relaxation and search for lower states of the perfect supercell, in the DFT code (256 atoms): 78 s on one H200.", "HSE06 relaxation and search for lower states, in the DFT code (257 atoms): 89 s on one H200.", "HSE06 relaxations and searches for lower states under strain of the perfect supercell, in the DFT code, 2 runs (256 atoms): 139 to 271 s each on one H200.", "HSE06 relaxations and searches for lower states under strain of the perfect supercell, in the DFT code, 2 runs (256 atoms): 153 to 154 s each on one H100.", "HSE06 relaxations and searches for lower states under strain, in the DFT code (257 atoms): 632 s on one H200.", "DD-r²SCAN relaxation and search for lower states of the perfect supercell, in the DFT code (256 atoms): 102 s on one H200.", "DD-r²SCAN relaxation and search for lower states, in the DFT code (257 atoms): 108 s on one H200.", "r²SCAN relaxation and search for lower states of the perfect supercell, in the DFT code (256 atoms): 176 s on 32 vCPUs (AMD EPYC).", "r²SCAN relaxation and search for lower states, in the DFT code (257 atoms): 298 s on 32 vCPUs (AMD EPYC)."]}